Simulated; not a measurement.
{"material": "P-4m2 InGaSb₂(100) [zincblende (110)] on P6₃mc CuI(10-10)", "family": "junctions of semiconductors and insulators", "design": {"substrate": "CuI P6_3mc", "film": "InGaSb2", "fit": 1}, "method": "One abrupt interface between two stoichiometric slabs in vacuum, at 0 K, with the film strained to the substrate. Indices are on the axes of each space group's standard setting. Each crystal was relaxed beforehand in r²SCAN+rVV10 in VASP. The learned potential PET-MAD ranked its faces and endings, and with D3 chose the arrangement, and but for magnetic metals and some other magnets set the film's thinning and inner displacements and each slab's far face, which DFT holds as they are. r²SCAN+rVV10 in our DFT code (PAW, 480 eV, dipole correction) relaxed up to 6 Å on each side of the interface, and the same atoms of each slab alone, for up to three pairs of endings. The values are those of the pair with the highest work of separation less the cost of its two cuts, which is the potential's less what the bare slabs gain in DFT. Band edges are those of the unstrained bulk crystals in HSE06, plus any spin–orbit shift from r²SCAN in VASP, lined up by the atoms' potentials in each slab's middle, and followed to the interface along any field there.", "check_against_measurements": {"summary": "The valence offsets were compared with published measurements on 103 pairs, whatever face was measured, and the conduction offsets on 40, many of them derived from measured gaps. They were 0.91 and 0.93 eV off (root mean square). Half of the valence offsets were within 0.38 eV, but 19 missed by over 1 eV, and the worst by 3.9 eV. Sorted afterwards, those with a face that is said to be made neutral by a partly filled plane, or with a warning of a field, did no better than predicting no change, and those with a gap of over 6 eV were about 1.2 eV off. The work and the dipole are unchecked. About a fifth of the library was added after this comparison: most of its magnets, ordered alloys and semimetals, every crystal of over 24 atoms, and those with Pr, Nd or a noble gas.", "properties": {"valence offset": {"bar": "missed, with a mean error in a change of 0.92 eV, against a bar of 0.35 and 1.76 for predicting no change", "least_change_taken_as_resolved": "0.95 eV"}, "conduction offset": {"bar": "missed, with a mean error in a change of 0.70 eV, against a bar of 0.35 and 1.42 for predicting no change", "least_change_taken_as_resolved": "0.95 eV"}}}, "warnings": ["Under this face, InGaSb₂'s ordered cell has planes with unlike shares of In and Ga, where a random alloy's are alike. So its bare levels and the values belong to this ordering and ending, and needn't be the alloy's.", "InGaSb₂ is a small ordered cell, which stands for a crystal whose mixed atoms are usually disordered. Its gap and band edges may differ from a random one's by a few tenths of an eV.", "Nothing tests how far the two crystals would react in time, or whether this interface could be grown. Other faces, endings or oxygen contents can give very different values."], "caution": "Some of these results are doubtful; see the notes after them.", "substrate": {"formula": "CuI", "space_group": "P6_3mc", "lattice_lengths_A": [4.216, 4.216, 6.964], "face": "(10-10)", "cells_in_the_ending": 1, "outer_planes_before_relaxing": "CuI, CuI at 1.2 Å", "on_the_relaxed_bare_face": "each element's outermost atom lies at a depth of 0.0 Å for I and 1.3 Å for Cu", "hse06_gap_eV": 2.59, "r2scan_rvv10_gap_without_spin_orbit_coupling_eV": 1.72, "spin_orbit_coupling_included": true, "bare_ionisation_energy_eV": 5.49, "bare_electron_affinity_eV": 2.89}, "film": {"formula": "InGaSb2", "space_group": "P-4m2", "lattice_lengths_A": [4.445, 4.445, 6.388], "face": "(100)", "cells_in_the_ending": 1, "outer_planes_before_relaxing": "InSb, GaSb at 2.2 Å", "on_the_relaxed_bare_face": "each element's outermost atom lies at a depth of 0.0 Å for Sb, 0.7 Å for In and 2.3 Å for Ga", "note": "The lattice lengths are the unstrained crystal's, and the bare levels the strained film's.", "hse06_gap_eV": 0.11, "r2scan_rvv10_gap_without_spin_orbit_coupling_eV": 0.06, "spin_orbit_coupling_included": true, "bare_ionisation_energy_eV": 4.5, "bare_electron_affinity_eV": 4.39}, "fit": "5 cells of InGaSb₂(100) on 5 of CuI(10-10), with [011] along [1-21-3], in 146.8 Å² and 200 atoms; the film is strained by +4.7% and −1.2% in the plane and −1.0% along its normal", "values": {"valence_offset_eV": 0.7, "conduction_offset_eV": -1.78, "work_of_separation_J_per_m2": 0.27, "shortest_distance_across_A": 2.52, "interface_dipole_eV": -0.29, "alignment": "straddling (type I), with the lower conduction edge in InGaSb₂ and the higher valence edge in InGaSb₂"}, "standard_errors": {"work_of_separation_J_per_m2": 0.02, "valence_offset_eV": 0.14, "conduction_offset_eV": 0.14, "interface_dipole_eV": 0.08}, "definitions": {"valence_offset_eV": "The film's valence edge less the substrate's.", "conduction_offset_eV": "The film's conduction edge less the substrate's.", "work_of_separation_J_per_m2": "The energy to part the interface into two relaxed slabs, with the film still strained.", "shortest_distance_across_A": "The shortest distance between an atom of the substrate and one of the film.", "interface_dipole_eV": "How far joining raises the film's levels against the substrate's, from where a common vacuum level puts them.", "standard_errors": "Rough allowances for tied endings, a field in a slab, charge in r²SCAN's bands or a semimetal's gap on the k-mesh. They aren't statistical, and leave out the method's own error."}, "search": ["the learned potential PET-MAD, with D3's dispersion, relaxed 32 placings of 2 pairs of endings, and has a work of separation of 0.24 J/m² for this one", "CuI ends, before relaxing and in one cell of its face, in CuI, CuI at 1.2 Å", "InGaSb₂ ends, before relaxing and in one cell of its face, in InSb, GaSb at 2.2 Å", "InGaSb₂'s indices are on its ordered cell's axes, and its (100) is the (110) face of its parent zincblende"], "other_endings": ["in the same DFT with InGaSb₂ ending in GaSb, InSb at 2.2 Å, which ranks 0.03 J/m² behind: valence offset +0.42 eV, conduction offset −2.06 eV, dipole −0.45 eV and work of separation 0.24 J/m², with a bare ionisation energy of 4.62 eV for InGaSb₂ and Sb–Cu nearest across (its joined cell's furthest atom, of Cu, moved 1.89 Å; less sure, for charge in r²SCAN's own bands, a rearranged joined cell and a rearranged bare slab)", "another pair of endings ties with the first, in this ranking or in the potential's alone, so its values could have come first"], "bonding": "shortest distance across 2.52 Å (Sb–Cu, the film's atom first); contacts within 1.17 times their covalent radii and 0.7 Å of both atoms' shortest: Sb–Cu 2.0 per nm² at 2.52–2.59 Å", "structure": {"cell_A": [[4.216, 6.964, 0.0], [-16.864, 6.964, 0.0], [0.0, 0.0, 51.84]], "symbols": "Cu I Cu I Cu I Cu I Cu I Cu I Cu I Cu I Cu I Cu I Cu I Cu I Cu I Cu I Cu I Cu I Cu I Cu I Cu I Cu I Cu I Cu I Cu I Cu I Cu I Cu I Cu I Cu I Cu I Cu I Cu I Cu I Cu I Cu I Cu I Cu I Cu I Cu I Cu I Cu I Cu I Cu I Cu I Cu I Cu I Cu I Cu I Cu I Cu I Cu I Ga Sb In Sb Ga Sb In Sb Ga Sb In Sb Ga Sb In Sb Ga Sb In Sb Ga Sb In Sb Ga Sb In Sb Ga Sb In Sb Ga Sb In Sb Ga Sb In Sb Ga Sb In Sb Ga Sb In Sb Ga Sb In Sb Ga Sb In Sb Ga Sb In Sb Ga Sb In Sb Ga Sb In Sb Ga Sb In Sb Ga Sb In Sb Ga Sb In Sb Ga Sb In Sb Ga Sb In Sb Ga Sb In Sb Ga Sb In Sb Ga Sb In Sb", "substrate_atoms": 100, "positions_from_the_learned_potential_A": [[-13.17, 6.65, 7.9], [-12.8, 11.5, 6.57], [-10.69, 10.79, 7.85], [-11.0, 8.11, 7.84], [-10.47, 7.03, 10.11], [-10.55, 11.4, 10.36], [-12.65, 10.45, 11.52], [-12.65, 7.86, 11.52], [-8.43, 6.97, 13.95], [-8.43, 11.35, 13.95], [-10.54, 10.45, 15.17], [-10.54, 7.86, 15.17], [-10.54, 6.97, 17.6], [-10.54, 11.35, 17.6], [-12.63, 10.57, 19.01], [-12.63, 7.95, 18.67], [-8.46, 7.14, 21.36], [-8.57, 11.48, 21.27], [-10.59, 10.37, 22.68], [-10.67, 7.82, 22.46], [-8.96, 6.65, 7.9], [-8.58, 11.5, 6.57], [-6.47, 10.79, 7.85], [-6.79, 8.11, 7.84], [-6.25, 7.03, 10.11], [-10.55, 4.44, 10.36], [-8.43, 10.45, 11.52], [-8.43, 7.86, 11.52], [-4.22, 6.97, 13.95], [-8.43, 4.38, 13.95], [-6.32, 10.45, 15.17], [-6.32, 7.86, 15.17], [-6.32, 6.97, 17.6], [-10.54, 4.38, 17.6], [-8.35, 10.43, 18.94], [-8.44, 7.85, 18.81], [-4.42, 6.81, 21.12], [-8.28, 4.52, 21.36], [-6.3, 10.33, 20.8], [-6.29, 8.19, 22.28], [-4.74, 6.65, 7.9], [-8.58, 4.54, 6.57], [-6.47, 3.82, 7.85], [-2.57, 8.11, 7.84], [-2.03, 7.03, 10.11], [-6.33, 4.44, 10.36], [-8.43, 3.48, 11.52], [-4.22, 7.86, 11.52], [-0.0, 6.97, 13.95], [-4.22, 4.38, 13.95], [-6.32, 3.48, 15.17], [-2.11, 7.86, 15.17], [-2.11, 6.97, 17.6], [-6.32, 4.38, 17.6], [-4.29, 10.47, 19.0], [-4.23, 7.88, 18.75], [0.17, 7.21, 21.18], [-4.28, 4.28, 21.52], [-6.47, 3.15, 22.68], [-2.19, 7.61, 22.13], [3.69, 6.65, 7.9], [-0.15, 4.54, 6.57], [1.96, 3.82, 7.85], [-15.22, 8.11, 7.84], [-14.68, 7.03, 10.11], [2.1, 4.44, 10.36], [0.0, 3.48, 11.52], [0.0, 0.9, 11.52], [-12.65, 6.97, 13.95], [-12.65, 11.35, 13.95], [2.11, 3.48, 15.17], [-14.76, 7.86, 15.17], [-14.76, 6.97, 17.6], [2.11, 4.38, 17.6], [0.03, 3.46, 18.87], [-0.04, 0.89, 18.8], [-12.67, 7.06, 21.08], [-12.54, 11.61, 21.41], [-14.7, 10.44, 20.42], [-14.69, 8.37, 21.97], [-0.53, 6.65, 7.9], [-4.37, 4.54, 6.57], [-2.25, 3.82, 7.85], [-2.57, 1.15, 7.84], [2.18, 7.03, 10.11], [-2.11, 4.44, 10.36], [-4.22, 3.48, 11.52], [0.0, 7.86, 11.52], [-0.0, 0.0, 13.95], [-0.0, 4.38, 13.95], [-2.11, 3.48, 15.17], [-2.11, 0.9, 15.17], [2.11, 6.97, 17.6], [-2.11, 4.38, 17.6], [-4.22, 3.61, 18.98], [0.02, 7.96, 18.73], [-0.06, 0.26, 21.4], [-0.05, 4.61, 21.17], [-1.92, 3.77, 22.89], [-2.18, 1.13, 22.7], [-9.87, 5.62, 44.43], [-5.91, 10.04, 45.27], [-7.28, 9.27, 42.89], [-8.03, 6.49, 42.74], [-9.47, 5.8, 40.59], [-5.78, 10.07, 40.59], [-7.35, 9.24, 38.39], [-8.08, 6.47, 38.39], [-9.47, 5.8, 36.19], [-5.78, 10.07, 36.19], [-7.35, 9.24, 33.99], [-8.08, 6.47, 33.99], [-9.47, 5.8, 31.79], [-5.78, 10.07, 31.79], [-7.34, 9.23, 29.58], [-8.08, 6.46, 29.6], [-9.39, 5.81, 27.34], [-5.76, 10.09, 27.36], [-7.65, 9.0, 25.6], [-8.24, 6.34, 25.02], [-11.55, 9.8, 44.43], [-11.81, 7.25, 45.27], [-13.18, 6.48, 42.89], [-9.72, 10.67, 42.74], [-11.16, 9.98, 40.59], [-11.69, 7.29, 40.59], [-13.25, 6.46, 38.39], [-9.77, 10.65, 38.39], [-11.16, 9.98, 36.19], [-11.69, 7.29, 36.19], [-13.25, 6.46, 33.99], [-9.77, 10.65, 33.99], [-11.16, 9.98, 31.79], [-11.69, 7.29, 31.79], [-13.22, 6.44, 29.59], [-9.78, 10.64, 29.56], [-11.15, 10.04, 27.31], [-11.58, 7.34, 27.43], [-13.55, 6.38, 25.76], [-9.8, 10.7, 25.08], [-2.28, 4.23, 44.43], [-2.53, 1.68, 45.27], [0.31, 7.87, 42.89], [-0.44, 5.1, 42.74], [-1.88, 4.41, 40.59], [-2.41, 1.71, 40.59], [0.24, 7.85, 38.39], [-0.5, 5.08, 38.39], [-1.88, 4.41, 36.19], [-2.41, 1.71, 36.19], [0.24, 7.85, 33.99], [-0.5, 5.08, 33.99], [-1.88, 4.41, 31.79], [-2.41, 1.71, 31.79], [0.24, 7.81, 29.59], [-0.49, 5.03, 29.58], [-1.84, 4.35, 27.35], [-2.43, 1.65, 27.37], [0.04, 7.61, 25.36], [-0.76, 4.88, 24.96], [3.62, 7.02, 44.43], [-13.49, 11.43, 45.27], [2.0, 3.7, 42.89], [-15.62, 7.88, 42.74], [-0.19, 0.23, 40.59], [-13.37, 11.46, 40.59], [1.93, 3.67, 38.39], [-15.67, 7.87, 38.39], [-0.19, 0.23, 36.19], [-13.37, 11.46, 36.19], [1.93, 3.67, 33.99], [-15.67, 7.87, 33.99], [-0.19, 0.23, 31.79], [-13.37, 11.46, 31.79], [1.94, 3.61, 29.61], [-15.67, 7.82, 29.63], [-0.21, 0.19, 27.46], [-13.43, 11.42, 27.35], [1.46, 3.33, 25.68], [-15.94, 7.62, 25.15], [-3.96, 8.41, 44.43], [-4.22, 5.86, 45.27], [-5.59, 5.09, 42.89], [-2.13, 9.28, 42.74], [-3.57, 8.59, 40.59], [-4.1, 5.89, 40.59], [-5.66, 5.07, 38.39], [-2.18, 9.26, 38.39], [-3.57, 8.59, 36.19], [-4.1, 5.89, 36.19], [-5.66, 5.07, 33.99], [-2.18, 9.26, 33.99], [-3.57, 8.59, 31.79], [-4.1, 5.89, 31.79], [-5.62, 5.11, 29.57], [-2.14, 9.3, 29.62], [-3.48, 8.73, 27.37], [-3.91, 6.04, 27.46], [-5.91, 5.14, 25.84], [-2.09, 9.46, 25.18]], "relaxed_positions_A": [[-13.17, 6.65, 7.9], [-12.8, 11.5, 6.57], [-10.69, 10.79, 7.85], [-11.0, 8.11, 7.84], [-10.47, 7.03, 10.11], [-10.55, 11.4, 10.36], [-12.65, 10.45, 11.52], [-12.65, 7.86, 11.52], [-8.43, 6.97, 13.95], [-8.43, 11.35, 13.95], [-10.54, 10.45, 15.17], [-10.54, 7.86, 15.17], [-10.54, 6.97, 17.6], [-10.54, 11.35, 17.6], [-12.63, 10.58, 19.01], [-12.63, 7.96, 18.67], [-8.44, 7.14, 21.35], [-8.57, 11.44, 21.28], [-10.61, 10.36, 22.71], [-10.67, 7.81, 22.44], [-8.96, 6.65, 7.9], [-8.58, 11.5, 6.57], [-6.47, 10.79, 7.85], [-6.79, 8.11, 7.84], [-6.25, 7.03, 10.11], [-10.55, 4.44, 10.36], [-8.43, 10.45, 11.52], [-8.43, 7.86, 11.52], [-4.22, 6.97, 13.95], [-8.43, 4.38, 13.95], [-6.32, 10.45, 15.17], [-6.32, 7.86, 15.17], [-6.32, 6.97, 17.6], [-10.54, 4.38, 17.6], [-8.34, 10.43, 18.94], [-8.44, 7.86, 18.81], [-4.43, 6.81, 21.13], [-8.28, 4.52, 21.35], [-6.3, 10.33, 20.81], [-6.29, 8.2, 22.31], [-4.74, 6.65, 7.9], [-8.58, 4.54, 6.57], [-6.47, 3.82, 7.85], [-2.57, 8.11, 7.84], [-2.03, 7.03, 10.11], [-6.33, 4.44, 10.36], [-8.43, 3.48, 11.52], [-4.22, 7.86, 11.52], [0.0, 6.97, 13.95], [-4.22, 4.38, 13.95], [-6.32, 3.48, 15.17], [-2.11, 7.86, 15.17], [-2.11, 6.97, 17.6], [-6.32, 4.38, 17.6], [-4.29, 10.47, 18.99], [-4.24, 7.88, 18.76], [0.17, 7.19, 21.16], [-4.29, 4.28, 21.55], [-6.49, 3.15, 22.68], [-2.18, 7.61, 22.09], [3.69, 6.65, 7.9], [-0.15, 4.54, 6.57], [1.96, 3.82, 7.85], [-15.22, 8.11, 7.84], [-14.68, 7.03, 10.11], [2.1, 4.44, 10.36], [0.0, 3.48, 11.52], [0.0, 0.9, 11.52], [-12.65, 6.97, 13.95], [-12.65, 11.35, 13.95], [2.11, 3.48, 15.17], [-14.76, 7.86, 15.17], [-14.76, 6.97, 17.6], [2.11, 4.38, 17.6], [0.03, 3.46, 18.86], [-0.04, 0.89, 18.81], [-12.68, 7.02, 21.07], [-12.56, 11.6, 21.44], [-14.7, 10.42, 20.44], [-14.69, 8.34, 21.97], [-0.53, 6.65, 7.9], [-4.37, 4.54, 6.57], [-2.25, 3.82, 7.85], [-2.57, 1.15, 7.84], [2.18, 7.03, 10.11], [-2.11, 4.44, 10.36], [-4.22, 3.48, 11.52], [0.0, 7.86, 11.52], [0.0, 0.0, 13.95], [0.0, 4.38, 13.95], [-2.11, 3.48, 15.17], [-2.11, 0.9, 15.17], [2.11, 6.97, 17.6], [-2.11, 4.38, 17.6], [-4.22, 3.62, 19.0], [0.02, 7.97, 18.72], [-0.06, 0.26, 21.38], [-0.04, 4.58, 21.17], [-1.92, 3.78, 22.92], [-2.19, 1.12, 22.71], [-9.85, 5.61, 44.42], [-5.89, 10.02, 45.26], [-7.27, 9.25, 42.88], [-8.02, 6.48, 42.73], [-9.46, 5.79, 40.58], [-5.77, 10.06, 40.58], [-7.33, 9.23, 38.38], [-8.07, 6.46, 38.38], [-9.46, 5.79, 36.18], [-5.77, 10.06, 36.18], [-7.33, 9.23, 33.98], [-8.07, 6.46, 33.98], [-9.46, 5.79, 31.78], [-5.77, 10.06, 31.78], [-7.32, 9.24, 29.55], [-8.07, 6.45, 29.6], [-9.38, 5.8, 27.36], [-5.76, 10.09, 27.32], [-7.62, 8.99, 25.51], [-8.26, 6.31, 25.03], [-11.54, 9.79, 44.42], [-11.8, 7.24, 45.26], [-13.17, 6.47, 42.88], [-9.71, 10.65, 42.73], [-11.14, 9.97, 40.58], [-11.67, 7.27, 40.58], [-13.24, 6.44, 38.38], [-9.76, 10.64, 38.38], [-11.14, 9.97, 36.18], [-11.67, 7.27, 36.18], [-13.24, 6.44, 33.98], [-9.76, 10.64, 33.98], [-11.14, 9.97, 31.78], [-11.67, 7.27, 31.78], [-13.21, 6.45, 29.56], [-9.77, 10.64, 29.56], [-11.12, 10.03, 27.32], [-11.58, 7.34, 27.39], [-13.55, 6.41, 25.72], [-9.81, 10.7, 25.08], [-2.27, 4.22, 44.42], [-2.52, 1.67, 45.26], [0.32, 7.86, 42.88], [-0.43, 5.08, 42.73], [-1.87, 4.4, 40.58], [-2.4, 1.7, 40.58], [0.25, 7.84, 38.38], [-0.48, 5.07, 38.38], [-1.87, 4.4, 36.18], [-2.4, 1.7, 36.18], [0.25, 7.84, 33.98], [-0.48, 5.07, 33.98], [-1.87, 4.4, 31.78], [-2.4, 1.7, 31.78], [0.24, 7.82, 29.57], [-0.48, 5.03, 29.57], [-1.82, 4.34, 27.34], [-2.43, 1.64, 27.34], [0.03, 7.65, 25.31], [-0.76, 4.89, 24.95], [3.64, 7.0, 44.42], [-13.48, 11.42, 45.26], [2.01, 3.68, 42.88], [-15.61, 7.87, 42.73], [-0.18, 0.22, 40.58], [-13.36, 11.45, 40.58], [1.94, 3.66, 38.38], [-15.66, 7.85, 38.38], [-0.18, 0.22, 36.18], [-13.36, 11.45, 36.18], [1.94, 3.66, 33.98], [-15.66, 7.85, 33.98], [-0.18, 0.22, 31.78], [-13.36, 11.45, 31.78], [1.95, 3.62, 29.58], [-15.66, 7.82, 29.63], [-0.19, 0.19, 27.47], [-13.41, 11.43, 27.32], [1.49, 3.37, 25.61], [-15.96, 7.63, 25.15], [-3.95, 8.4, 44.42], [-4.21, 5.85, 45.26], [-5.58, 5.07, 42.88], [-2.12, 9.26, 42.73], [-3.55, 8.57, 40.58], [-4.09, 5.88, 40.58], [-5.65, 5.05, 38.38], [-2.17, 9.24, 38.38], [-3.55, 8.57, 36.18], [-4.09, 5.88, 36.18], [-5.65, 5.05, 33.98], [-2.17, 9.24, 33.98], [-3.55, 8.57, 31.78], [-4.09, 5.88, 31.78], [-5.6, 5.11, 29.55], [-2.14, 9.3, 29.61], [-3.46, 8.75, 27.37], [-3.89, 6.05, 27.44], [-5.9, 5.14, 25.85], [-2.12, 9.47, 25.17]], "largest_force_eV_per_A": 0.028}, "notes_on_the_results": {"warnings": ["r²SCAN inverts InGaSb₂'s bands, at least with spin–orbit coupling, so its shifts are those of its p and s levels at Γ, which were told apart once beforehand. Its edges are less sure for that.", "The joined cell has rearranged, moving an atom of Cu in CuI by 2.0 Å, and another search could end elsewhere.", "Alone, the slab of CuI has rearranged, moving an atom of Cu by 1.4 Å. Its bare levels are that slab's, and the work is measured against it."]}, "run_times": ["structure search with the learned potential PET-MAD and D3 (200 atoms): 315 s on 16 vCPUs (AMD EPYC).", "r²SCAN+rVV10 potentials and edges of a bulk crystal in our DFT code, 2 runs (4 atoms): 4 to 6 s each on 16 vCPUs (AMD EPYC).", "HSE06 band edges of a bulk crystal in our DFT code, 2 runs (4 atoms): 6 to 8 s each on 16 vCPUs (AMD EPYC).", "r²SCAN+rVV10 relaxation of a slab in our DFT code, 5 runs (100 to 200 atoms): 124 to 1,137 s each on 16 vCPUs (AMD EPYC, Intel Xeon).", "r²SCAN+rVV10 single point of a slab in our DFT code, 2 runs (200 atoms): 394 to 525 s each on 60 vCPUs (AMD EPYC, Intel Xeon).", "r²SCAN+rVV10 single point of a slab in our DFT code, 3 runs (100 atoms): 164 to 235 s each on 16 vCPUs (AMD EPYC, Intel Xeon)."]}